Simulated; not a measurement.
{"series": "Reactions of Si(CH3)3(N(CH3)2) in the gas: exchange at Si–N(CH3)2", "what_changes": "the other molecule", "about": "These values are gathered from the members' own records, and the series may have further members that aren't given here. A pair of members is compared in the methods that have both. The methods disagree on it if two put it in opposite orders, each by more than any stated margin, and it's otherwise too close to tell if one is within that margin. Signs are counted likewise. A percentage is null where the mean size is within the margin. Agreement between methods doesn't show that they're right.", "quantities": [{"quantity": "the reaction's enthalpy at 298 K, in kJ/mol", "methods_and_checks": ["Single points in def2-TZVPD in PySCF, on ωB97X-D3(BJ) structures (or in a few cases ωB97X-V's) that the learned potential OrbMol-v2 proposed, with harmonic thermal terms. Each is one reaction of free molecules in the gas, which was listed by rule, and the pair may react faster in another way. Against measurements on small molecules, ωB97M-V missed three of our five marks. Its reaction enthalpies are off by 7 kJ/mol on average (8%) in 27 cases with no transition metal, which passed, and by 20 (24%) in 14 with one, which missed. Its 16 rates of abstraction are off threefold on average, which passed. Its 12 other rates are off twentyfold, and their changes between like cases by 106%, which missed. The worst are its only two of transition metals: Ti(NMe2)4 with NH3 is ten million times too slow, for no known reason, and Fe(CO)4 with H2, which changes spin, 20,000 times too fast. Its 20 activation energies are off by 7 kJ/mol (42%), which missed. In that order CCSD(T), which lacks that Ti case, is off by 6%, 16%, elevenfold, eightfold and 21%. Four more cases have no calculated rate. Nearly all the rates are of silanes and germanes, and none is of Mo, W, Ru, Rh or Ir, nor of an exchange between centres, a silylation, an addition to an oxo or a transfer of O."], "members": [{"member": "Si(CH3)3(N(CH3)2) + Al(CH3)3 → Si(CH3)4 + Al(N(CH3)2)(CH3)2", "ωB97M-V": -41.1, "PW6B95-D3(BJ)": -43.4, "PBE0-D3(BJ)": -42.8, "r²SCAN-D4": -45.4}, {"member": "Si(CH3)3(N(CH3)2) + AlCl3 → SiCl(CH3)3 + Al(N(CH3)2)Cl2", "note": "Its own record has doubts.", "ωB97M-V": -4.8, "PW6B95-D3(BJ)": -7.3, "PBE0-D3(BJ)": -7.1, "r²SCAN-D4": -6.8}, {"member": "Si(CH3)3(N(CH3)2) + AlH3 → SiH(CH3)3 + AlH2(N(CH3)2)", "note": "Its own record has doubts.", "ωB97M-V": -40.4, "PW6B95-D3(BJ)": -45.9, "PBE0-D3(BJ)": -43.8, "r²SCAN-D4": -48.2}, {"member": "Si(CH3)3(N(CH3)2) + BH3 → SiH(CH3)3 + BH2N(CH3)2", "note": "Its own record has doubts.", "ωB97M-V": -109.8, "PW6B95-D3(BJ)": -118.3, "PBE0-D3(BJ)": -116.8, "r²SCAN-D4": -116.2}, {"member": "Si(CH3)3(N(CH3)2) + CH3C(O)OH → Si(CH3)3(OC(CH3)(O)) + HN(CH3)2", "note": "Its own record has doubts.", "ωB97M-V": -49.9, "PW6B95-D3(BJ)": -51.3, "PBE0-D3(BJ)": -46.2, "r²SCAN-D4": -51.2}, {"member": "Si(CH3)3(N(CH3)2) + CH3CH2OH → Si(CH3)3(OCH2CH3) + HN(CH3)2", "ωB97M-V": -50.7, "PW6B95-D3(BJ)": -51.8, "PBE0-D3(BJ)": -47.9, "r²SCAN-D4": -53.4}, {"member": "Si(CH3)3(N(CH3)2) + CH3OH → Si(CH3)3(OCH3) + HN(CH3)2", "ωB97M-V": -50.1, "PW6B95-D3(BJ)": -51.1, "PBE0-D3(BJ)": -47.1, "r²SCAN-D4": -52.9}, {"member": "Si(CH3)3(N(CH3)2) + CH3SH → Si(CH3)3(SCH3) + HN(CH3)2", "note": "Its own record has doubts.", "ωB97M-V": -4.3, "PW6B95-D3(BJ)": -9.3, "PBE0-D3(BJ)": -12.9, "r²SCAN-D4": -9.3}, {"member": "Si(CH3)3(N(CH3)2) + GeH4 → SiH(CH3)3 + GeH3N(CH3)2", "ωB97M-V": 60.0, "PW6B95-D3(BJ)": 57.2, "PBE0-D3(BJ)": 57.2, "r²SCAN-D4": 58.2}, {"member": "Si(CH3)3(N(CH3)2) + HBr → SiBr(CH3)3 + HN(CH3)2", "note": "Its own record has doubts.", "ωB97M-V": -51.0, "PW6B95-D3(BJ)": -55.3, "PBE0-D3(BJ)": -57.0, "r²SCAN-D4": -54.4}, {"member": "Si(CH3)3(N(CH3)2) + HCOOH → Si(CH3)3(OCHO) + HN(CH3)2", "note": "Its own record has doubts.", "ωB97M-V": -50.7, "PW6B95-D3(BJ)": -52.4, "PBE0-D3(BJ)": -47.4, "r²SCAN-D4": -52.4}, {"member": "Si(CH3)3(N(CH3)2) + HCl → SiCl(CH3)3 + HN(CH3)2", "note": "Its own record has doubts.", "ωB97M-V": -55.1, "PW6B95-D3(BJ)": -59.0, "PBE0-D3(BJ)": -59.0, "r²SCAN-D4": -59.0}, {"member": "Si(CH3)3(N(CH3)2) + HI → SiI(CH3)3 + HN(CH3)2", "note": "Its own record has doubts.", "ωB97M-V": -37.4, "PW6B95-D3(BJ)": -43.5, "PBE0-D3(BJ)": -47.0, "r²SCAN-D4": -41.5}, {"member": "Si(CH3)3(N(CH3)2) + N2H4 → Si(CH3)3(NHNH2) + HN(CH3)2", "ωB97M-V": -2.2, "PW6B95-D3(BJ)": -2.5, "PBE0-D3(BJ)": -2.2, "r²SCAN-D4": -3.6}, {"member": "Si(CH3)3(N(CH3)2) + PH3 → CH3Si(CH3)2PH2 + HN(CH3)2", "ωB97M-V": 40.4, "PW6B95-D3(BJ)": 33.2, "PBE0-D3(BJ)": 26.1, "r²SCAN-D4": 32.6}, {"member": "Si(CH3)3(N(CH3)2) + Si2H6 → CH3Si(CH3)2SiH3 + SiH3N(CH3)2", "ωB97M-V": 16.5, "PW6B95-D3(BJ)": 13.7, "PBE0-D3(BJ)": 13.9, "r²SCAN-D4": 16.0}, {"member": "Si(CH3)3(N(CH3)2) + Si2H6 → SiH(CH3)3 + CH3N(CH3)SiH2SiH3", "ωB97M-V": 16.9, "PW6B95-D3(BJ)": 13.9, "PBE0-D3(BJ)": 14.9, "r²SCAN-D4": 16.4}, {"member": "Si(CH3)3(N(CH3)2) + SiH2Cl2 → SiCl(CH3)3 + SiH2ClN(CH3)2", "ωB97M-V": -35.4, "PW6B95-D3(BJ)": -36.5, "PBE0-D3(BJ)": -36.9, "r²SCAN-D4": -36.3}, {"member": "Si(CH3)3(N(CH3)2) + SiH4 → CH3Si(CH3)2SiH3 + HN(CH3)2", "ωB97M-V": 69.8, "PW6B95-D3(BJ)": 58.5, "PBE0-D3(BJ)": 49.7, "r²SCAN-D4": 59.2}, {"member": "Si(CH3)3(N(CH3)2) + Zn(C2H5)2 → Si(CH2CH3)(CH3)3 + Zn(N(CH3)2)(C2H5)", "ωB97M-V": 19.8, "PW6B95-D3(BJ)": 18.5, "PBE0-D3(BJ)": 16.1, "r²SCAN-D4": 14.5}], "agreement": {"margin": 4.0, "all methods": {"on_each_member's_sign": {"agree": 19, "disagree": 0, "too_close_to_tell": 1}, "on_each_pair's_order": {"agree": 160, "disagree": 1, "too_close_to_tell": 29}}, "PW6B95-D3(BJ) against ωB97M-V": {"on_each_member's_sign": {"agree": 19, "disagree": 0, "too_close_to_tell": 1}, "on_each_pair's_order": {"agree": 168, "disagree": 0, "too_close_to_tell": 22}, "mean_difference": -3.65, "mean_absolute_difference_as_percent_of_the_mean_size": 9.1, "mean_absolute_difference_in_changes_between_members_as_percent_of_their_mean_size": 6.2}, "PBE0-D3(BJ) against ωB97M-V": {"on_each_member's_sign": {"agree": 19, "disagree": 0, "too_close_to_tell": 1}, "on_each_pair's_order": {"agree": 160, "disagree": 1, "too_close_to_tell": 29}, "mean_difference": -3.83, "mean_absolute_difference_as_percent_of_the_mean_size": 12.7, "mean_absolute_difference_in_changes_between_members_as_percent_of_their_mean_size": 12.8}, "r²SCAN-D4 against ωB97M-V": {"on_each_member's_sign": {"agree": 19, "disagree": 0, "too_close_to_tell": 1}, "on_each_pair's_order": {"agree": 168, "disagree": 0, "too_close_to_tell": 22}, "mean_difference": -3.71, "mean_absolute_difference_as_percent_of_the_mean_size": 9.2, "mean_absolute_difference_in_changes_between_members_as_percent_of_their_mean_size": 6.1}}}, {"quantity": "the enthalpy of the fastest path's highest saddle over the free reactants at 298 K, in kJ/mol", "methods_and_checks": ["Single points in def2-TZVPD in PySCF, on ωB97X-D3(BJ) structures (or in a few cases ωB97X-V's) that the learned potential OrbMol-v2 proposed, with harmonic thermal terms. Each is one reaction of free molecules in the gas, which was listed by rule, and the pair may react faster in another way. Against measurements on small molecules, ωB97M-V missed three of our five marks. Its reaction enthalpies are off by 7 kJ/mol on average (8%) in 27 cases with no transition metal, which passed, and by 20 (24%) in 14 with one, which missed. Its 16 rates of abstraction are off threefold on average, which passed. Its 12 other rates are off twentyfold, and their changes between like cases by 106%, which missed. The worst are its only two of transition metals: Ti(NMe2)4 with NH3 is ten million times too slow, for no known reason, and Fe(CO)4 with H2, which changes spin, 20,000 times too fast. Its 20 activation energies are off by 7 kJ/mol (42%), which missed. In that order CCSD(T), which lacks that Ti case, is off by 6%, 16%, elevenfold, eightfold and 21%. Four more cases have no calculated rate. Nearly all the rates are of silanes and germanes, and none is of Mo, W, Ru, Rh or Ir, nor of an exchange between centres, a silylation, an addition to an oxo or a transfer of O."], "members": [{"member": "Si(CH3)3(N(CH3)2) + Al(CH3)3 → Si(CH3)4 + Al(N(CH3)2)(CH3)2", "ωB97M-V": 57.5, "PW6B95-D3(BJ)": 51.0, "PBE0-D3(BJ)": 55.1, "r²SCAN-D4": 54.7}, {"member": "Si(CH3)3(N(CH3)2) + AlCl3 → SiCl(CH3)3 + Al(N(CH3)2)Cl2", "note": "Its own record has doubts.", "ωB97M-V": -14.9, "PW6B95-D3(BJ)": -19.4, "PBE0-D3(BJ)": -17.2, "r²SCAN-D4": -14.0}, {"member": "Si(CH3)3(N(CH3)2) + AlH3 → SiH(CH3)3 + AlH2(N(CH3)2)", "note": "Its own record has doubts.", "ωB97M-V": -15.8, "PW6B95-D3(BJ)": -25.6, "PBE0-D3(BJ)": -25.3, "r²SCAN-D4": -27.3}, {"member": "Si(CH3)3(N(CH3)2) + BH3 → SiH(CH3)3 + BH2N(CH3)2", "note": "Its own record has doubts.", "ωB97M-V": -34.2, "PW6B95-D3(BJ)": -44.7, "PBE0-D3(BJ)": -50.3, "r²SCAN-D4": -45.8}, {"member": "Si(CH3)3(N(CH3)2) + CH3C(O)OH → Si(CH3)3(OC(CH3)(O)) + HN(CH3)2", "note": "Its own record has doubts.", "ωB97M-V": 8.0, "PW6B95-D3(BJ)": 10.4, "PBE0-D3(BJ)": 10.2, "r²SCAN-D4": 5.0}, {"member": "Si(CH3)3(N(CH3)2) + CH3CH2OH → Si(CH3)3(OCH2CH3) + HN(CH3)2", "ωB97M-V": 72.2, "PW6B95-D3(BJ)": 75.3, "PBE0-D3(BJ)": 70.0, "r²SCAN-D4": 64.8}, {"member": "Si(CH3)3(N(CH3)2) + CH3OH → Si(CH3)3(OCH3) + HN(CH3)2", "ωB97M-V": 70.7, "PW6B95-D3(BJ)": 73.8, "PBE0-D3(BJ)": 67.4, "r²SCAN-D4": 62.0}, {"member": "Si(CH3)3(N(CH3)2) + CH3SH → Si(CH3)3(SCH3) + HN(CH3)2", "note": "Its own record has doubts.", "ωB97M-V": 80.5, "PW6B95-D3(BJ)": 78.7, "PBE0-D3(BJ)": 70.8, "r²SCAN-D4": 74.9}, {"member": "Si(CH3)3(N(CH3)2) + GeH4 → SiH(CH3)3 + GeH3N(CH3)2", "ωB97M-V": 164.9, "PW6B95-D3(BJ)": 159.7, "PBE0-D3(BJ)": 156.0, "r²SCAN-D4": 158.3}, {"member": "Si(CH3)3(N(CH3)2) + HBr → SiBr(CH3)3 + HN(CH3)2", "note": "Its own record has doubts.", "ωB97M-V": 3.7, "PW6B95-D3(BJ)": 1.4, "PBE0-D3(BJ)": -2.5, "r²SCAN-D4": 0.9}, {"member": "Si(CH3)3(N(CH3)2) + HCOOH → Si(CH3)3(OCHO) + HN(CH3)2", "note": "Its own record has doubts.", "ωB97M-V": 5.8, "PW6B95-D3(BJ)": 7.4, "PBE0-D3(BJ)": 7.7, "r²SCAN-D4": 2.3}, {"member": "Si(CH3)3(N(CH3)2) + HCl → SiCl(CH3)3 + HN(CH3)2", "note": "Its own record has doubts.", "ωB97M-V": 8.9, "PW6B95-D3(BJ)": 7.9, "PBE0-D3(BJ)": 5.2, "r²SCAN-D4": 5.9}, {"member": "Si(CH3)3(N(CH3)2) + HI → SiI(CH3)3 + HN(CH3)2", "note": "Its own record has doubts.", "ωB97M-V": 10.3, "PW6B95-D3(BJ)": 5.5, "PBE0-D3(BJ)": 0.0, "r²SCAN-D4": 6.8}, {"member": "Si(CH3)3(N(CH3)2) + N2H4 → Si(CH3)3(NHNH2) + HN(CH3)2", "ωB97M-V": 122.8, "PW6B95-D3(BJ)": 124.6, "PBE0-D3(BJ)": 115.5, "r²SCAN-D4": 111.0}, {"member": "Si(CH3)3(N(CH3)2) + PH3 → CH3Si(CH3)2PH2 + HN(CH3)2", "ωB97M-V": 142.7, "PW6B95-D3(BJ)": 140.2, "PBE0-D3(BJ)": 128.5, "r²SCAN-D4": 136.2}, {"member": "Si(CH3)3(N(CH3)2) + Si2H6 → CH3Si(CH3)2SiH3 + SiH3N(CH3)2", "ωB97M-V": 170.6, "PW6B95-D3(BJ)": 165.3, "PBE0-D3(BJ)": 166.9, "r²SCAN-D4": 174.3}, {"member": "Si(CH3)3(N(CH3)2) + Si2H6 → SiH(CH3)3 + CH3N(CH3)SiH2SiH3", "ωB97M-V": 118.7, "PW6B95-D3(BJ)": 112.1, "PBE0-D3(BJ)": 108.1, "r²SCAN-D4": 113.2}, {"member": "Si(CH3)3(N(CH3)2) + SiH2Cl2 → SiCl(CH3)3 + SiH2ClN(CH3)2", "ωB97M-V": 73.7, "PW6B95-D3(BJ)": 70.1, "PBE0-D3(BJ)": 72.4, "r²SCAN-D4": 78.0}, {"member": "Si(CH3)3(N(CH3)2) + SiH4 → CH3Si(CH3)2SiH3 + HN(CH3)2", "ωB97M-V": 188.4, "PW6B95-D3(BJ)": 181.0, "PBE0-D3(BJ)": 168.2, "r²SCAN-D4": 180.6}, {"member": "Si(CH3)3(N(CH3)2) + Zn(C2H5)2 → Si(CH2CH3)(CH3)3 + Zn(N(CH3)2)(C2H5)", "ωB97M-V": 121.6, "PW6B95-D3(BJ)": 115.3, "PBE0-D3(BJ)": 121.0, "r²SCAN-D4": 117.9}], "agreement": {"margin": 4.0, "all methods": {"on_each_member's_sign": {"agree": 17, "disagree": 0, "too_close_to_tell": 3}, "on_each_pair's_order": {"agree": 171, "disagree": 3, "too_close_to_tell": 16}}, "PW6B95-D3(BJ) against ωB97M-V": {"on_each_member's_sign": {"agree": 19, "disagree": 0, "too_close_to_tell": 1}, "on_each_pair's_order": {"agree": 176, "disagree": 0, "too_close_to_tell": 14}, "mean_difference": -3.31, "mean_absolute_difference_as_percent_of_the_mean_size": 6.1, "mean_absolute_difference_in_changes_between_members_as_percent_of_their_mean_size": 6.0}, "PBE0-D3(BJ) against ωB97M-V": {"on_each_member's_sign": {"agree": 18, "disagree": 0, "too_close_to_tell": 2}, "on_each_pair's_order": {"agree": 172, "disagree": 1, "too_close_to_tell": 17}, "mean_difference": -6.42, "mean_absolute_difference_as_percent_of_the_mean_size": 9.2, "mean_absolute_difference_in_changes_between_members_as_percent_of_their_mean_size": 8.5}, "r²SCAN-D4 against ωB97M-V": {"on_each_member's_sign": {"agree": 18, "disagree": 0, "too_close_to_tell": 2}, "on_each_pair's_order": {"agree": 176, "disagree": 0, "too_close_to_tell": 14}, "mean_difference": -4.82, "mean_absolute_difference_as_percent_of_the_mean_size": 7.7, "mean_absolute_difference_in_changes_between_members_as_percent_of_their_mean_size": 6.3}}}]}